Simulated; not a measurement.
{"series": "Pairs of Sc on a site of Hf with a defect on a site of Hf in polar Hf0.5Zr0.5O2 with its cations ordered, at the charge +1", "what_changes": "the partner", "about": "These values are gathered from the members' own records, and the series may have further members that aren't given here. A pair of members is compared in the methods that have both. The methods disagree on it if two put it in opposite orders, each by more than any stated margin, and it's otherwise too close to tell if one is within that margin. Signs are counted likewise. A percentage is null where the mean size is within the margin. Agreement between methods doesn't show that they're right.", "quantities": [{"quantity": "the relaxation volume with the Fermi level tied to the conduction band's edge, in Å³", "methods_and_checks": ["Plane-wave PAW DFT, from supercells' stresses, with each method on its own lattice. Against measurements, and as a share of their mean size, HSE06 missed the volumes of 12 dopants in Si, Ge, GaAs and diamond by 20% on average, the pressure shifts of 16 levels in Si, Ge, GaAs and InP by 19%, and the traceless dipoles of 6 defects in Si and diamond by 26%, with every clear sign right. Most of those levels' shifts are largely the band's own. No other host was checked, and so no oxide or nitride."], "members": [{"member": "Ta on a site of Hf", "HSE06": -0.9, "DD-r²SCAN": -0.6, "r²SCAN": -0.8}, {"member": "W on a site of Hf", "HSE06": -2.0, "DD-r²SCAN": -2.0, "r²SCAN": -1.6}], "agreement": {"margin": 0.7, "all methods": {"on_each_member's_sign": {"agree": 1, "disagree": 0, "too_close_to_tell": 1}, "on_each_pair's_order": {"agree": 1, "disagree": 0}}, "DD-r²SCAN against HSE06": {"on_each_member's_sign": {"agree": 1, "disagree": 0, "too_close_to_tell": 1}, "on_each_pair's_order": {"agree": 1, "disagree": 0}, "mean_difference": 0.15, "mean_absolute_difference_as_percent_of_the_mean_size": 10.3, "mean_absolute_difference_in_changes_between_members_as_percent_of_their_mean_size": 27.3}, "r²SCAN against HSE06": {"on_each_member's_sign": {"agree": 2, "disagree": 0}, "on_each_pair's_order": {"agree": 1, "disagree": 0}, "mean_difference": 0.25, "mean_absolute_difference_as_percent_of_the_mean_size": 17.2, "mean_absolute_difference_in_changes_between_members_as_percent_of_their_mean_size": 27.3}}}]}